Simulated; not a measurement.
{"reaction": "Al(CH3CH(CH3)O)(CH3)2 + B(OH)(OSiH3)2 → Al(OB(OSiH3)2)(CH3CH(CH3)O)(CH3) + CH4", "site": "B(OH)(OSiH3)2 stands for boron's hydroxyl. The surface is silica.", "what": "Exchange. It breaks Al–C and H–O, and makes Al–O and H–C.", "abbreviations": {"CH3CH(CH3)O": "isopropoxide"}, "about": "In area-selective deposition, unwanted growth often starts at a few sites or flaws of the surface that should stay bare. This is one first reaction at such a site, of a precursor, a fragment of one, an inhibitor, a co-reactant or a by-product. The second reactant is a small molecule that stands for one site of a surface, and its other groups only cap the bonds that would go on into the solid. It's free in the gas, so it lacks the solid's stiffness, crowding and neighbouring sites, and a cap that bends round and binds can set a value or a trend. Each molecule is taken as a monomer, though some dimerise, as many of Al's do. The entropies and rates are those of two free molecules, so they don't give a chance of sticking to a surface. The reaction was listed by rule, so the same pair may react faster in another way, and its molecules may never have been made. A complex may be held by a cap, and needn't be the lowest. Formulas show which atoms were joined at the start, and no multiple bonds.", "method": {"program": "PySCF 2.15.1, in Gaussian basis sets with density fitting. Elements beyond Kr have scalar-relativistic core potentials, and lighter ones no relativity.", "search": "The learned potential OrbMol-v2 searched each molecule's shapes, conformers and spins. It sought the path from random guesses with the bonds half made, and by drawing the free molecules together, and followed each saddle down on both sides. Isomers of one complex are taken to interconvert freely.", "structures": "The lowest few forms of each molecule and the lowest path's saddles were relaxed in ωB97X-D3(BJ), in def2-TZVP with def2-SVP on C and H. So were that path's intermediates, and the reactants' complex and the deepest one where the potential binds them by over 34 kJ/mol, in one whole spin. That functional also gave the harmonic vibrations (by finite differences), the dipoles, the Mayer bond orders and the Hirshfeld charges, whose free atoms are spherical, spin-restricted Hartree–Fock ones.", "energies": "Single points on those structures in def2-TZVPD, with no counterpoise correction. ωB97M-V is the main method, and each molecule has the spin that is lowest in it. Open shells are unrestricted, and so is a singlet saddle, pair's complex or molecule with a partly filled d shell, where ωB97X-D3(BJ) finds that lower. Those states were tested for stability only in that functional, from which the others start. The d⁰ molecules of Cr, Ru and Os were tested too, unless a doubt says otherwise, but are taken as open shells only where all four functionals prefer that by 8 kJ/mol or more, since exact exchange favours it. Other singlet molecules are restricted and untested. r²SCAN has no exact exchange, and usually puts barriers too low. Spin–orbit coupling is left out, but for the levels of free O, OH and halogen atoms, which are from separate first-order PBE0 runs in our DFT code.", "thermal_terms": "Ideal gases at 1 bar, of rigid rotors with unscaled harmonic vibrations, each in one conformer. The entropy of modes under about 100 cm⁻¹ is damped by Grimme's formula. All the methods share these terms.", "rates": "Transition-state theory from the free reactants over each saddle, with Eckart's tunnelling. That is in series with their meeting, as hard spheres 5 Å across, and with the products' parting, by detailed balance with such a meeting (or for a single product, with its falling apart at kT/h). They're forward rates, in the limit of high pressure, with any complex in a steady state. An error of 10 kJ/mol changes one eightfold at 300 °C. The shared entropies' error can be tenfold too, and isn't in the spread."}, "known_errors": ["Against measurements on small molecules, ωB97M-V missed three of our five marks. Its reaction enthalpies are off by 7 kJ/mol on average (8%) in 27 cases with no transition metal, which passed, and by 20 (24%) in 14 with one, which missed. Its 16 rates of abstraction are off threefold on average, which passed. Its 12 other rates are off twentyfold, and their changes between like cases by 106%, which missed. The worst are its only two of transition metals: Ti(NMe2)4 with NH3 is ten million times too slow, for no known reason, and Fe(CO)4 with H2, which changes spin, 20,000 times too fast. Its 20 activation energies are off by 7 kJ/mol (42%), which missed. In that order CCSD(T), which lacks that Ti case, is off by 6%, 16%, elevenfold, eightfold and 21%. Four more cases have no calculated rate. Nearly all the rates are of silanes and germanes, and none is of Mo, W, Ru, Rh or Ir, nor of an exchange between centres, a silylation, an addition to an oxo or a transfer of O.", "In 47 random cases with a rate, most of them small, a separate search from other random starts gave one over ten times higher in 1 (2%), by 300,000 times, and over ten times lower in 2.", "DFT refines only the potential's lowest saddle for a stage, unless that fails. ", "No site's model was checked against a measurement on a surface. So a small difference between two sites may be chance."], "molecules": {"Al(CH3CH(CH3)O)(CH3)2": {"spin": "singlet", "reacting_bonds": ["Al–C 1.95 Å, order 1.08"], "charges_e": ["Al +0.61"], "dipole_D": 0.99, "symmetry_number": 1}, "B(OH)(OSiH3)2": {"spin": "singlet", "reacting_bonds": ["H–O 0.96 Å, order 0.91"], "dipole_D": 0.68, "symmetry_number": 1}, "Al(OB(OSiH3)2)(CH3CH(CH3)O)(CH3)": {"spin": "singlet", "reacting_bonds": ["Al–O 1.81 Å, order 0.84"], "charges_e": ["Al +0.58"], "dipole_D": 2.66, "symmetry_number": 1}, "CH4": {"spin": "singlet", "reacting_bonds": ["H–C 1.10 Å, order 1.00"], "dipole_D": 0.0, "symmetry_number": 12}}, "reaction_enthalpy_at_298_K_kJ_mol": {"ωB97M-V": -171.1, "PW6B95-D3(BJ)": -178.0, "PBE0-D3(BJ)": -165.9, "r²SCAN-D4": -174.9, "range": "12.1 kJ/mol, 7% of their mean size", "signs": "agree"}, "of_which_zero_point_kJ_mol": 0.7, "reaction_entropy_at_298_K_J_mol_K": -74.7, "ωB97M-V_reaction_free_energy_at_1_bar_kJ_mol": {"100 °C": -143.0, "200 °C": -135.1, "300 °C": -127.0, "400 °C": -118.9}, "paths": [{"whole_spin": "singlet", "tries": 224, "path": "The lowest found. A lower one may exist.", "stages": [{"saddle_between": "the reactants' complex and the products' complex, by descents on the potential, whose saddle is like this one", "imaginary_mode_cm-1": "1276i", "enthalpy_over_the_free_reactants_at_298_K_kJ_mol": {"ωB97M-V": -14.2, "PW6B95-D3(BJ)": -18.6, "PBE0-D3(BJ)": -21.1, "r²SCAN-D4": -28.8, "range": "14.6 kJ/mol, 71% of their mean size", "signs": "agree"}, "of_which_zero_point_kJ_mol": -3.6, "entropy_at_298_K_J_mol_K": -223.5, "parting": ["Al–C 2.11 Å, order 0.73", "H–O 1.17 Å, order 0.42"], "forming": ["Al–O 1.88 Å, order 0.62", "H–C 1.50 Å, order 0.39"], "other_bonds_between_the_two": ["Al–H 1.83 Å, order 0.16"], "charge_on_the_first_reactants_atoms_e": 0.02, "structure_Å": "Al 0.00 0.00 0.00; C -0.90 1.46 1.24; H -1.91 1.22 0.86; H -1.04 1.57 2.33; H -0.61 2.44 0.85; C 0.87 0.77 -1.55; H 1.32 0.00 -2.19; H 0.15 1.32 -2.18; H 1.66 1.48 -1.26; C -2.68 -3.05 -0.35; H -2.80 -2.81 -1.41; H -1.96 -3.88 -0.26; H -3.65 -3.39 0.05; C -2.17 -1.84 0.42; H -2.93 -1.03 0.33; C -1.99 -2.14 1.91; H -1.65 -1.25 2.46; H -2.93 -2.48 2.36; H -1.24 -2.94 2.05; O -0.96 -1.41 -0.16; O 1.06 -0.22 1.53; H 0.25 0.60 1.71; B 1.20 -1.30 2.39; O 0.96 -1.11 3.72; Si 0.99 -2.29 4.89; H 0.60 -1.62 6.16; H 0.02 -3.36 4.57; H 2.35 -2.86 5.02; O 1.57 -2.52 1.92; Si 1.76 -3.16 0.40; H 1.85 -2.08 -0.61; H 3.04 -3.91 0.42; H 0.65 -4.08 0.11"}], "lowest_complexes_found": [{"what": "the reactants' complex", "enthalpy_over_the_free_reactants_at_298_K_kJ_mol": {"ωB97M-V": -124.1, "PW6B95-D3(BJ)": -121.3, "PBE0-D3(BJ)": -123.3, "r²SCAN-D4": -122.4, "range": "2.8 kJ/mol, 2% of their mean size", "signs": "agree"}, "entropy_at_298_K_J_mol_K": -218.1, "parting": ["Al–C 1.95 Å, order 1.16", "H–O 0.96 Å, order 0.90"], "forming": ["Al–O 1.89 Å, order 0.62", "H–C 3.27 Å, order 0.00"], "other_bonds_between_the_two": ["O–B 1.53 Å, order 0.70"], "charge_on_the_first_reactants_atoms_e": 0.16}]}], "rates": {"°C": [100, 200, 300, 400], "log10_rate_constant_cm3_per_molecule_and_s": {"ωB97M-V": [-16.1, -16.4, -16.5, -16.6], "PW6B95-D3(BJ)": [-15.5, -15.9, -16.1, -16.2], "PBE0-D3(BJ)": [-15.2, -15.6, -15.9, -16.0], "r²SCAN-D4": [-14.1, -14.8, -15.2, -15.4], "range": [2.0, 1.6, 1.3, 1.2]}, "ωB97M-V_log10_chance_per_collision": [-6.6, -6.9, -7.0, -7.1], "ωB97M-V_limited_at_300_°C_by": "a saddle", "ωB97M-V_tunnelling_factor_at_the_highest_saddle": [1.0, 1.0, 1.0, 1.0]}, "doubts": ["Some of these results are doubtful; see the notes after them."], "notes_on_the_results": {"doubts": ["In the product the new group has bent back and binds the metal again (Al–O 2.01 Å, order 0.42), which lowers its enthalpy and entropy. A surface may not allow that, unless it's by a neighbouring group of the site itself.", "Its highest saddle lies below the free reactants in electronic energy, where transition-state theory overstates the rate. No barrier was sought on the way into the complex before it."]}, "run_times": ["search over shapes, conformers and spins, with the learned potential OrbMol-v2, 3 runs (5 to 20 atoms): 9 to 70 s each on 4 vCPUs (AMD EPYC, Intel Xeon).", "ωB97X-D3(BJ) relaxations and vibrations, and single points in four functionals, in PySCF, 2 runs (13 to 20 atoms): 347 to 726 s each on 8 vCPUs (AMD EPYC).", "search over shapes, conformers and spins, with the learned potential OrbMol-v2 (28 atoms): 176 s on 16 vCPUs (AMD EPYC).", "ωB97X-D3(BJ) relaxations and vibrations, and single points in four functionals, in PySCF (28 atoms): 4,469 s on 16 vCPUs (AMD EPYC).", "ωB97X-D3(BJ) relaxations and vibrations, and single points in four functionals, in PySCF (5 atoms): 15 s on 4 vCPUs (AMD EPYC).", "search for a reaction's path, with the learned potential OrbMol-v2, 2 runs (33 atoms): 1,165 to 1,170 s each on 16 vCPUs (Intel Xeon).", "ωB97X-D3(BJ) saddle search and vibrations, and single points in four functionals, in PySCF (33 atoms): 3,350 s on 32 vCPUs (AMD EPYC).", "ωB97X-D3(BJ) relaxation of a complex, its vibrations, and single points in four functionals, in PySCF (33 atoms): 2,708 s on 32 vCPUs (AMD EPYC)."]}